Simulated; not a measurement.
{"formula": "RaCrS3", "space_group": "P6_3/mmc", "property": "Bader charges", "method": {"name": "r²SCAN, with Bader's analysis of the density", "program": "our DFT code", "known_error": "In our tests on over 100 crystals, our DFT code's and VASP's mean charges of an element differed by 0.01 e in the median, and by about 0.3 e at most, in perchlorates, where our DFT code's match a calculation with all the electrons."}, "notes": ["A Bader charge is not an oxidation state: in a salt it's usually smaller, and in an alloy it also counts how the atoms share the space.", "Our own script averages the atoms' charges, and gives any maximum of the density on a bond between two like atoms of a non-metal or metalloid to those atoms.", "Electrons between the atoms, as in an electride, count as an atom's unless the density has a maximum there.", "The values leave out spin–orbit coupling.", "The remaining notes are on the crystal's structure and ground state.", "Nearly all the compounds of Ra from which the hull is built are copies of like elements' compounds, so a missing competing phase is likelier than usual.", "Without a U, r²SCAN can turn an insulating sulfide or selenide with moments into a metal, as r²SCAN did GaV₄S₈ in our tests, though most such metals had no gap in HSE06 either.", "r²SCAN can give a metal moments that are too large, or that the real one lacks, and can choose the wrong order."], "caution": "The crystal's structure or ground state is in some doubt; see the notes after the results.", "structure": {"cell": {"a": 6.841, "c": 5.693}, "sites": [["Ra", "2c", "1/3", "2/3", 0.25], ["Cr", "2a", 0, 0, 0], ["S", "6h", 0.8403, 0.6806, 0.25]], "relaxed_in": "r²SCAN", "starting_structure": "a guess, made by putting other elements into another crystal's structure, with its cell estimated from like compounds, by learned potentials and a fit to DFT's volumes"}, "values": {"mean_charges_e": {"Ra": 1.59, "Cr": 1.41, "S": -1.0}, "mean_basin_volumes_Å3": {"Ra": 29.2, "Cr": 9.0, "S": 25.7}}, "ground_state": {"method": "r²SCAN", "program": "our DFT code", "energy_above_hull_meV_per_atom": 55, "magnetic_order": "antiferromagnetic", "kind_of_order_is_decided_in_this_method": false}, "notes_on_the_results": {"notes": ["The remaining notes are on the crystal's structure and ground state.", "The magnetic order is undecided, since the lowest states are too close to rank with confidence.", "The pattern of the opposed spins is in doubt, since the order that was lowest in rougher runs seems to lack a change of structure by which the ground state gained.", "In its magnetic order, a distortion shifts atoms by up to 0.06 Å, which is averaged out in the structure that is given."]}, "run_times": {"this_property": ["Our DFT code, r²SCAN single point with Bader charges (20 atoms, 384 k-points, spin-polarised): 2.0 min on 16 vCPUs (Intel Xeon)."]}}